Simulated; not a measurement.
{"property": "segregation of a dopant, solute or vacancy to a planar fault", "host": "AlP", "host_structure": "zinc-blende", "fault": "intrinsic stacking fault on (1 1 1)", "guest": "Si on a site of P, at a charge of −1", "series": ["Guests on sites of P at the intrinsic stacking fault on (1 1 1) in zinc-blende AlP"], "definition": "A segregation energy is that of the cell with the guest at a site, less that with it at the reference, 12.2 Å from the fault's middle. A negative one means that the fault binds the guest. The cell has a uniform background of opposite charge, and no free carriers. The record is for this charge alone, which needn't be the stable one. The fault is polar: in r²SCAN an electron's potential energy steps by +0.069 eV across it, as the height rises towards the cation face. So a negative guest lies 0.069 eV higher anywhere above the fault, until free carriers screen the step. Its energies are shifted to count from the crystal on the other side, with the repeated cell's own field taken out. Every method takes r²SCAN's step, so they agree more than they otherwise would. ", "method": "r²SCAN in VASP 6.6.1, with plane waves and PAW, in a fixed periodic cell of 192 sites, in which the faults lie 25 Å apart and the guest 13.4 Å from its images. The learned potential PET-MAD, which knows no charge, relaxed 24 starts, with the guest or its neighbours pushed off each site. r²SCAN relaxed every atom, from each ideal site, shaken and without symmetry. It took the PAW files P, Al and Si, and our own optimiser moved the atoms. Any Bader charges are critic2's, on VASP's grid, and any moments are within the PAW spheres. The plane waves had a cutoff of 350 eV, with Gaussian smearing of 0.01 eV, and energies are taken to zero width. The k-mesh was 2×2×1, shifted off Γ. Each final structure was run with and without spin, unless it had closed shells and a gap of over 0.4 eV, and the lower state kept. HSE06 and PBEsol repeated the main sites as single points on r²SCAN's structures, at 350 and 350 eV. The structures were scaled by 1.000 for PBEsol, which brings the pure host to that functional's own volume. HSE06 began from r²SCAN's spin, at the one k-point (¼, ¼, ¼) and with a coarser grid for the orbitals, and its energies add r²SCAN's change from those to its own mesh and grid. There is no spin–orbit coupling, and no vibration or temperature. Neighbours are listed out to 2.89 Å, or to 1.22 times the nearest one's distance if that is more. The clean fault's and the perfect crystal's values are from smaller cells, with their own meshes and cutoffs. VASP's warning BRMIX is harmless where it comes from starting a charged cell with neutral atoms' densities.", "known_errors": "No segregation energy has been checked against a measurement. Wider or longer cells moved ten guests' energies by 0.003 eV (3%) on average, and at most by 0.019. A search with about three times the starts, and harder shakes, changed one of 32 cases drawn at random by over 0.01 eV: an interstitial H, by 0.08. None of those guests had a lone pair. Any checks and tests that are quoted were made in another program, our DFT code, on like cells. On 33 cases in semiconductors, the two programs' segregation energies differed on average by 0.005 eV (2%) in r²SCAN and 0.004 (2%) in HSE06, and at most by 0.04 of 1.5 eV.", "segregation_energy_on_the_site_nearest_the_fault's_middle_eV": {"r2SCAN": 0.013, "HSE06": 0.014, "PBEsol": 0.012}, "agreement": "The methods agree on the sign. They span 0.002, or 15% of their mean size.", "lowest_site_near_the_fault": {"height_ang": -3.57, "segregation_energy_eV": {"r2SCAN": -0.009, "HSE06": -0.01, "PBEsol": -0.01}}, "sites": [{"height_ang": -0.4, "segregation_energy_eV": {"r2SCAN": 0.013, "HSE06": 0.014, "PBEsol": 0.012}, "r2SCAN": {"without_the_guest": {"stacking": "hexagonal", "neighbours_ang": "3 Al at 2.371, 1 Al at 2.377"}, "neighbours_ang": "3 Al at 2.378, 1 Al at 2.387", "move_off_the_site_ang": 0.0, "bader_charge_e": -2.3, "gap_on_a_mesh_that_misses_the_band_edges_eV": 1.69}}, {"height_ang": 2.77, "segregation_energy_eV": {"r2SCAN": 0.051, "HSE06": 0.054, "PBEsol": 0.05}, "r2SCAN": {"without_the_guest": {"stacking": "hexagonal", "neighbours_ang": "3 Al at 2.369, 1 Al at 2.377"}, "neighbours_ang": "3 Al at 2.375, 1 Al at 2.388", "move_off_the_site_ang": 0.01, "bader_charge_e": -2.3, "gap_on_a_mesh_that_misses_the_band_edges_eV": 1.69}}, {"height_ang": -3.57, "segregation_energy_eV": {"r2SCAN": -0.009, "HSE06": -0.01, "PBEsol": -0.01}, "r2SCAN": {"without_the_guest": {"stacking": "cubic", "neighbours_ang": "4 Al at 2.371"}, "neighbours_ang": "4 Al at 2.378", "move_off_the_site_ang": 0.0, "bader_charge_e": -2.3, "gap_on_a_mesh_that_misses_the_band_edges_eV": 1.74}}, {"height_ang": 5.93, "segregation_energy_eV": {"r2SCAN": 0.065}, "r2SCAN": {"without_the_guest": {"stacking": "cubic", "neighbours_ang": "4 Al at 2.369"}, "neighbours_ang": "4 Al at 2.376", "move_off_the_site_ang": 0.01, "bader_charge_e": -2.3, "gap_on_a_mesh_that_misses_the_band_edges_eV": 1.73}}, {"height_ang": -9.89, "segregation_energy_eV": {"r2SCAN": 0.0}, "r2SCAN": {"without_the_guest": {"stacking": "cubic", "neighbours_ang": "4 Al at 2.369"}, "neighbours_ang": "4 Al at 2.376", "move_off_the_site_ang": 0.0, "bader_charge_e": -2.3, "gap_on_a_mesh_that_misses_the_band_edges_eV": 1.82}}, {"height_ang": 12.25, "role": "the reference", "stands_at_eV": 0.069, "r2SCAN": {"without_the_guest": {"stacking": "cubic", "neighbours_ang": "4 Al at 2.369"}, "neighbours_ang": "4 Al at 2.376", "move_off_the_site_ang": 0.0, "bader_charge_e": -2.3, "gap_on_a_mesh_that_misses_the_band_edges_eV": 1.81}}], "clean_fault_r2SCAN": {"energy_mJ_per_m2": 22.9, "expansion_along_the_normal_ang": 0.022, "volume_for_each_site_ang3": 20.5}, "perfect_crystal_r2SCAN": {"space_group": "F-43m (216)", "unstrained_cell_to_which_the_indices_refer": {"a_ang": 5.472, "b_ang": 5.472, "c_ang": 5.472, "alpha": 90.0, "beta": 90.0, "gamma": 90.0}, "bulk_modulus_at_fixed_shape_and_sites_GPa": 91, "unstrained_gap_on_its_own_denser_mesh_eV": 1.92}, "structures_r2SCAN": {"about": "The atoms are those nearest the guest, in Å from it, with z along the fault's normal.", "cell_ang": [[11.608, -6.702, 0.0], [0.0, 13.404, 0.0], [0.0, 0.0, 25.297]], "at_a_height_of_-0.4_ang": ["Si 0.000 0.000 0.000", "Al 1.941 1.120 0.796", "Al 0.000 -2.241 0.796", "Al -1.941 1.121 0.796", "Al 0.001 0.000 -2.387", "P 1.958 3.368 0.003", "P 3.896 0.012 0.003", "P -1.938 -3.379 0.003", "P 1.938 -3.379 0.003", "P -3.896 0.012 0.003", "P -1.958 3.368 0.003", "P 0.001 -2.255 3.189", "P -1.952 1.128 3.189", "P 1.954 1.128 3.189", "P 1.942 1.121 -3.206", "P 0.000 -2.242 -3.206", "P -1.942 1.121 -3.205", "Al 0.001 0.000 3.922"], "at_the_reference": ["Si 0.000 0.000 0.000", "Al -1.940 -1.121 0.788", "Al 0.001 2.241 0.788", "Al 1.942 -1.121 0.788", "Al 0.000 0.000 -2.379", "P -1.954 -3.370 0.004", "P -3.895 -0.008 0.003", "P -1.940 3.378 0.004", "P 1.941 3.378 0.003", "P 3.896 -0.008 0.003", "P 1.956 -3.370 0.003", "P -1.954 -1.130 3.177", "P 0.001 2.257 3.177", "P 1.957 -1.130 3.177", "P 0.001 -2.243 -3.191", "P -1.943 1.122 -3.190", "P 1.943 1.122 -3.191"]}, "run_times": ["r²SCAN relaxation of the perfect crystal, in VASP (2 atoms): 87 s on 16 vCPUs (Intel Xeon).", "r²SCAN relaxation of a fault, with single points of it and of the perfect crystal, in VASP, 2 runs (16 to 28 atoms): 332 to 987 s each on 32 vCPUs (AMD EPYC, Intel Xeon).", "a search of a guest's sites and forms on the learned potential PET-MAD (192 atoms): 118 s on 16 vCPUs (Intel Xeon).", "r²SCAN runs of the wide cell without a guest, in VASP, 2 runs (192 atoms): 668 to 2,170 s each on 32 vCPUs (AMD EPYC).", "r²SCAN relaxation and single point of a guest at one site, in VASP, 6 runs (192 atoms): 1,317 to 1,900 s each on 32 vCPUs (AMD EPYC, Intel Xeon).", "HSE06 single points on r²SCAN's structures, in VASP, 4 runs (192 atoms): 1,157 to 1,961 s each on 32 vCPUs (AMD EPYC, Intel Xeon).", "PBEsol search for the perfect crystal's volume, in VASP (2 atoms): 7 s on 16 vCPUs (Intel Xeon).", "PBEsol single points on r²SCAN's structures, in VASP, 4 runs (192 atoms): 192 to 252 s each on 32 vCPUs (AMD EPYC, Intel Xeon)."]}